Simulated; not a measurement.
{"property": "how strain changes a point defect's energies", "host": "zinc-blende BN", "formula": "BN", "defect": "O on a site of N paired with O on a site of N", "symbol": "O_N–O_N", "method": "Plane-wave PAW DFT, in a supercell of 256 sites with one k-point away from Γ, Gaussian smearing of 0.01 eV and no symmetry, at 0 K and without vibrations, dispersion or spin–orbit coupling. Each charge starts from its own lowest site, structure and spin, which a search of many sites, rebonded shapes and random moves had found in r²SCAN and HSE06, without strain and with an older build. HSE06 relaxed the atoms to 0.005 eV/Å without strain, and to 0.01 at each strain of the series. DD-r²SCAN and r²SCAN each moved the atoms again, without strain. Each method has its own lattice and elastic constants, and its cutoff's middle is 510 eV in HSE06, 570 eV in DD-r²SCAN and 570 eV in r²SCAN. DD-r²SCAN is a dielectric-dependent global hybrid on r²SCAN, whose 22.4% of exact exchange is the inverse of r²SCAN's optical permittivity. G₀W₀ gives only the slope of the host's gap, on r²SCAN's orbitals and lattice and among 6×6×6 k-points. Each relaxed cell was searched for lower electronic states. A strained one starts from the unstrained structure and magnetic order, so another form may come lower under strain. Dipoles come from the stress less the perfect supercell's, averaged over the defect's own symmetry. Charged formation energies have Kumagai and Oba's correction, with r²SCAN's static permittivity and its slope in the strain. Their dipoles take the band edge's own slope, in place of the program's estimated offset.", "known_error": "Against measurements, and as a share of their mean size, HSE06 missed the volumes of 12 dopants in Si, Ge, GaAs and diamond by 20% on average, the pressure shifts of 16 levels in Si, Ge, GaAs and InP by 19%, and the traceless dipoles of 6 defects in Si and diamond by 26%, with every clear sign right. Most of those levels' shifts are largely the band's own. No other host was checked, and so no oxide or nitride.", "definitions": "Strain and stress are positive in tension. The conventional cell's a lies along x and its b in the plane of x and y, and tensors are listed as xx, yy, zz, yz, xz and xy. The elastic dipole is minus the formation energy's slope in the strain, with the atoms' chemical potentials fixed. The relaxation volume is that energy's slope in the pressure, where 1 Å³ is 6.24 meV/GPa. It's the crystal's change of volume at a fixed number of sites. An atom's listed neighbours are only its nearest, and may leave out bonds that are over about a tenth longer. A charged defect's values depend on where its electrons go, and have the Fermi level tied to the valence band's top unless they name the conduction band. Where a strain splits either edge, dipoles and slopes take its mean, while the series takes the highest valence state and the lowest conduction one. Under biaxial strain the crystal is a film on the named plane with a free face, and under uniaxial stress a bar along the named direction with free sides, both by linear elasticity. Slopes are for the printed orientation under each equivalent plane or direction. The series takes at each sign the one that lowers the energy most, as if the defect could turn. Each charge is oriented and turned by itself, so the difference of two charges' printed slopes needn't be a level's.", "notes": ["At the charge +2: In the search this pair lay above its separated parts at every Fermi level, so it isn't bound, and would last only while they can't move."], "host_crystal": {"space_group": "F-43m", "a_b_c_Å": {"HSE06": [3.596, 3.596, 3.596], "DD-r²SCAN": [3.592, 3.592, 3.592], "r²SCAN": [3.61, 3.61, 3.61]}, "volume_per_atom_Å3": {"HSE06": 5.81, "DD-r²SCAN": 5.79, "r²SCAN": 5.88}, "bulk_modulus_GPa": {"HSE06": 404, "DD-r²SCAN": 411, "r²SCAN": 390}, "elastic_constants_in_HSE06_GPa": {"C11": 841, "C12": 186, "C44": 482}, "band_gap_eV": {"HSE06": 5.8, "DD-r²SCAN": 6.7, "r²SCAN": 5.0}, "gap_under_pressure_meV_per_GPa": {"HSE06": 3.3, "DD-r²SCAN": 3.8, "r²SCAN": 3.3, "G₀W₀": 5.0}, "dipole_to_add_per_unit_charge_for_the_conduction_band_in_HSE06_eV": [1.3, 1.3, 1.3, 0.0, 0.0, 0.0]}, "states": [{"charge": 2, "net_spin_μB": 0, "structure_in_HSE06": {"point_group_within_0.04_Å": "mm2", "in_words": "One O has 4 B at 1.57 to 1.69 Å, and lies on a site of N, which in the perfect crystal has 4 neighbours at a mean 1.56 Å. A second has the same distances.", "nearest_atoms_Å": ["O 0.88 0.88 0.00", "O -0.88 -0.88 0.00", "B 0.00 0.00 0.95", "B 0.05 -1.85 -0.95", "B 1.85 -0.05 -0.95", "B -1.85 0.05 -0.95", "B -0.05 1.85 -0.95", "B -1.86 -1.86 0.96", "B 1.86 1.86 0.96"]}, "Bader_charges_and_volumes_in_HSE06": "O -1.57 e and 9.2 Å³; O -1.57 e and 9.2 Å³; the perfect host's B +2.24 e and 1.5 Å³; the perfect host's N -2.24 e and 10.1 Å³", "elastic_dipole_eV": {"HSE06": [3.4, 3.4, 3.3, 0.0, 0.0, -0.5], "DD-r²SCAN": [3.2, 3.2, 3.0, 0.0, 0.0, -0.5], "r²SCAN": [3.7, 3.7, 3.6, 0.0, 0.0, -0.6]}, "relaxation_volume_Å3": {"HSE06": 1.3, "DD-r²SCAN": 1.2, "r²SCAN": 1.5}, "relaxation_volume_with_the_Fermi_level_at_the_conduction_band_Å3": {"HSE06": 2.4, "DD-r²SCAN": 2.4, "r²SCAN": 2.6}, "slopes_of_the_formation_energy": {"meV_per_%_of_biaxial_strain": {"(0 0 1)": {"HSE06": -54, "DD-r²SCAN": -51, "r²SCAN": -60}, "(0 1 0), (1 0 0)": {"HSE06": -52, "DD-r²SCAN": -49, "r²SCAN": -57}}, "meV_per_%_of_strain_under_uniaxial_stress": {"[1 1 0]": {"HSE06": -22, "DD-r²SCAN": -21, "r²SCAN": -24}, "[1 -1 0]": {"HSE06": -32, "DD-r²SCAN": -31, "r²SCAN": -36}, "[1 0 -1], [0 1 1], [0 1 -1], [1 0 1]": {"HSE06": -26, "DD-r²SCAN": -24, "r²SCAN": -29}}}}, {"charge": 0, "net_spin_μB": 0, "structure_in_HSE06": {"point_group_within_0.04_Å": "m", "in_words": "One O has 3 B at 1.46 to 1.48 Å, and lies 0.48 Å from a site of N, which in the perfect crystal has 4 neighbours at a mean 1.56 Å. One O has 3 B at 1.52 to 1.53 Å, and lies 0.20 Å from a site of N, which in the perfect crystal has 4 neighbours at a mean 1.56 Å. One B lies between the sites, with 1 O at 1.48 Å, 2 N at 1.58 Å and 1 B at 1.73 Å. A site of B, which in the perfect crystal has 4 neighbours at a mean 1.56 Å, is empty, with 2 N at 1.56 Å, 1 O at 1.57 Å and 1 O at 1.75 Å from its middle. The host's other largest moves are B by 0.34 Å.", "nearest_atoms_Å": ["O 1.05 1.05 -0.51", "B -0.47 -0.47 0.73", "O -0.63 -0.63 -0.74", "B -1.72 0.10 -1.38", "B 0.10 -1.72 -1.38", "B 1.86 1.86 0.49", "B 0.06 1.88 -1.33", "B 1.88 0.06 -1.33", "N -0.92 0.88 1.42", "N 0.88 -0.92 1.42", "B -1.69 -1.69 0.84"]}, "Bader_charges_and_volumes_in_HSE06": "O -1.65 e and 8.7 Å³; O -1.60 e and 9.4 Å³; B +1.52 e and 2.9 Å³", "elastic_dipole_eV": {"HSE06": [3.8, 3.8, 22.6, -18.0, -18.0, 1.6], "DD-r²SCAN": [3.8, 3.8, 23.2, -18.3, -18.3, 1.6], "r²SCAN": [3.9, 3.9, 22.8, -17.4, -17.4, 1.5]}, "relaxation_volume_Å3": {"HSE06": 4.0, "DD-r²SCAN": 4.0, "r²SCAN": 4.2}, "slopes_of_the_formation_energy": {"meV_per_%_of_biaxial_strain": {"(0 0 1)": {"HSE06": 23, "DD-r²SCAN": 24, "r²SCAN": 19}, "(0 1 0), (1 0 0)": {"HSE06": -248, "DD-r²SCAN": -254, "r²SCAN": -250}}, "meV_per_%_of_strain_under_uniaxial_stress": {"[1 1 0]": {"HSE06": -4, "DD-r²SCAN": -3, "r²SCAN": -6}, "[1 -1 0]": {"HSE06": 27, "DD-r²SCAN": 27, "r²SCAN": 25}, "[1 0 -1], [0 1 -1]": {"HSE06": -303, "DD-r²SCAN": -309, "r²SCAN": -299}, "[0 1 1], [1 0 1]": {"HSE06": 53, "DD-r²SCAN": 53, "r²SCAN": 48}}}}], "levels": [{"transition": "(+2/0)", "above_the_valence_band_eV": {"HSE06": 4.06, "DD-r²SCAN": 4.54, "r²SCAN": 3.49}, "growth_of_its_distance_from_the_valence_band_meV_per_GPa": {"HSE06": 8, "DD-r²SCAN": 9, "r²SCAN": 8}, "growth_of_its_distance_from_the_conduction_band_meV_per_GPa": {"HSE06": -5, "DD-r²SCAN": -5, "r²SCAN": -5}}], "agreement_of_the_methods": "Each of the defect's volumes and slopes has 3 methods. Of the 15 that aren't close to zero, they agree on every sign, and their range is a median 11% of the largest size. They agree on the order of the charges' volumes.", "series_in_HSE06": {"hydrostatic_pressure": {"volume_change_%": [-1.5, 0.0, 1.5], "pressure_GPa": [6.24, 0.0, -5.89], "band_gap_eV": [5.824, 5.805, 5.784], "charge_+2": {"change_in_formation_energy_meV": [54, 0, -55], "the_same_at_the_conduction_band_meV": [93, 0, -96], "mean_distance_from_O_to_its_4_nearest_B_Å": [1.629, 1.639, 1.649]}, "charge_0": {"change_in_formation_energy_meV": [151, 0, -152], "mean_distance_from_O_to_its_3_nearest_B_Å": [1.493, 1.5, 1.506]}, "(+2/0)_above_the_valence_band_eV": [4.107, 4.059, 4.01]}, "biaxial_strain_on_(0 0 1)_unless_another_is_named": {"strain_%": [-2.0, -1.0, 0.0, 1.0, 2.0], "stress_GPa": [-20.32, -9.8, 0.0, 9.12, 17.6], "volume_change_per_unit_strain": 1.56, "band_gap_eV": [5.566, 5.687, 5.805, 5.522, 5.257], "rise_of_the_valence_top_beyond_its_mean_slope_meV": [110, 52, 0, 95, 186], "what_spin–orbit_coupling_would_add_to_that_rise_meV": [-1, -1, 0, -8, -7], "charge_+2": {"plane": ["(0 1 0)", "(0 1 0)", null, "(0 0 1)", "(0 0 1)"], "change_in_formation_energy_meV": [305, 153, 0, 126, 232], "the_same_at_the_conduction_band_meV": [-172, -82, 0, -439, -863], "mean_distance_from_O_to_its_4_nearest_B_Å": [1.617, 1.628, 1.639, 1.65, 1.66]}, "charge_0": {"plane": ["(0 0 1)", "(0 0 1)", null, "(0 1 0)", "(0 1 0)"], "change_in_formation_energy_meV": [-75, -30, 0, -250, -503], "mean_distance_from_O_to_its_3_nearest_B_Å": [1.486, 1.493, 1.5, 1.507, 1.514]}, "(+2/0)_above_the_valence_band_eV": [3.869, 3.967, 4.059, 3.871, 3.691]}, "uniaxial_stress_along_[1 1 0]_unless_another_is_named": {"strain_%": [-1.0, 0.0, 1.0], "stress_GPa": [-9.84, 0.0, 9.25], "volume_change_per_unit_strain": 0.79, "band_gap_eV": [5.718, 5.805, 5.655], "rise_of_the_valence_top_beyond_its_mean_slope_meV": [53, 0, 47], "what_spin–orbit_coupling_would_add_to_that_rise_meV": [-7, 0, -7], "charge_+2": {"direction": ["[1 1 0]", null, "[1 -1 0]"], "change_in_formation_energy_meV": [127, 0, 56], "the_same_at_the_conduction_band_meV": [-46, 0, -244], "mean_distance_from_O_to_its_4_nearest_B_Å": [1.634, 1.639, 1.645]}, "charge_0": {"direction": ["[0 1 1]", null, "[1 0 -1]"], "change_in_formation_energy_meV": [-59, 0, -306], "mean_distance_from_O_to_its_3_nearest_B_Å": [1.494, 1.5, 1.501]}, "(+2/0)_above_the_valence_band_eV": [3.966, 4.059, 3.878]}}, "run_times": ["HSE06 relaxation and search for lower states of the perfect supercell, in the DFT code (256 atoms): 29 s on one H200.", "HSE06 relaxation and search for lower states, in the DFT code, 2 runs (256 atoms): 27 s each on one H200.", "HSE06 relaxations and searches for lower states under strain of the perfect supercell, in the DFT code (256 atoms): 44 s on one H100.", "HSE06 relaxations and searches for lower states under strain of the perfect supercell, in the DFT code, 6 runs (256 atoms): 42 to 103 s each on one H200.", "HSE06 relaxations and searches for lower states under strain, in the DFT code, 2 runs (256 atoms): 6,885 to 10,505 s each on 8 vCPUs (AMD EPYC, Intel Xeon).", "DD-r²SCAN relaxation and search for lower states of the perfect supercell, in the DFT code (256 atoms): 29 s on one H200.", "DD-r²SCAN relaxation and search for lower states, in the DFT code, 2 runs (256 atoms): 986 to 1,475 s each on 16 vCPUs (AMD EPYC, AMD EPYC 9755).", "r²SCAN relaxation and search for lower states of the perfect supercell, in the DFT code (256 atoms): 100 s on 8 vCPUs (AMD EPYC).", "r²SCAN relaxation and search for lower states, in the DFT code, 2 runs (256 atoms): 134 to 135 s each on 8 vCPUs (Intel Xeon)."]}